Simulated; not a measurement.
{"material": "amorphous Si₇₂Sc₂₈ oxide", "family": "silicate, aluminate and oxynitride glasses", "design": {"Al": 0, "Mg": 0, "Sr": 0, "La": 0, "Y": 0, "Sc": 28, "Ta": 0, "Ti": 0, "nitrogen": 0}, "nominal_atomic_percent": {"Si": 25.18, "Sc": 9.79, "O": 65.03}, "method": "One small cell of this glass, which a learned potential quenched from the melt. r²SCAN in the DFT code relaxed the atoms without spin, in a cell whose volume the potential had set, and HSE06 was run on the result. A gap lies between a cell's highest filled and lowest empty levels at Γ, so tail and defect states count. The formation energy is from the elements' crystals and O₂ and N₂ molecules, with no correction. The quench is many orders of magnitude faster than any real melt's, and the glass has no hydrogen or pores, so a deposited film may be denser or lighter. This composition may crystallise or unmix when it is really melted.", "check_against_measurements": "None of these values has been checked against measurements.", "atoms_in_the_cell": {"O": 52, "Sc": 8, "Si": 20}, "shows_crystalline_order": false, "formation_energy_ev_per_atom": -3.094, "r2scan_gap_ev": 3.682, "hse06_gap_ev": 5.058, "relaxation": {"converged": true, "steps": 10, "energy_change_ev": -0.15, "largest_force_left_ev_per_angstrom": 0.044}, "structure_from_the_learned_potential": {"cubic_cell_side_angstrom": 10.481, "positions_angstrom": {"O": [[9.158, 9.106, 1.474], [6.614, 1.209, 6.946], [9.322, 6.797, 2.67], [4.301, 8.616, 2.786], [8.154, 10.322, 4.69], [6.227, 1.315, 9.49], [2.293, 7.363, 4.138], [7.889, 7.671, 4.731], [9.884, 1.697, 9.277], [1.867, 7.155, 6.73], [3.955, 4.976, 9.718], [0.873, 2.568, 0.837], [7.648, 3.417, 8.041], [5.575, 1.505, 2.614], [8.863, 2.068, 5.98], [1.61, 5.042, 5.327], [4.187, 0.062, 1.002], [1.686, 0.441, 8.111], [3.038, 0.798, 3.292], [9.303, 6.88, 0.103], [10.425, 1.096, 3.902], [3.51, 2.703, 1.461], [8.211, 9.587, 9.586], [2.093, 2.433, 5.561], [4.839, 6.551, 4.876], [5.879, 9.167, 5.467], [6.743, 3.486, 5.531], [6.468, 9.117, 1.097], [1.965, 6.495, 9.241], [7.843, 2.717, 3.225], [3.099, 8.698, 8.316], [8.115, 9.047, 7.003], [5.91, 9.445, 8.39], [3.901, 4.055, 4.515], [1.664, 3.607, 3.191], [1.321, 3.873, 9.132], [1.011, 7.752, 1.476], [8.495, 5.092, 4.399], [2.047, 4.879, 0.922], [10.417, 10.467, 6.128], [6.718, 3.145, 0.895], [2.941, 9.827, 5.928], [0.381, 8.524, 8.519], [10.307, 6.893, 5.115], [7.873, 0.891, 1.187], [7.06, 7.181, 8.663], [4.176, 0.717, 7.833], [4.205, 7.865, 0.429], [6.123, 4.673, 3.286], [4.06, 5.647, 2.414], [6.283, 5.739, 0.122], [9.289, 3.946, 10.201]], "Sc": [[5.061, 6.807, 9.458], [7.862, 2.367, 9.748], [10.329, 10.389, 8.128], [4.178, 8.443, 4.838], [5.131, 4.442, 1.046], [8.122, 5.663, 9.785], [2.766, 7.252, 2.119], [1.709, 0.693, 4.803]], "Si": [[7.465, 9.063, 5.45], [0.134, 3.021, 9.92], [1.983, 3.391, 1.652], [5.722, 0.597, 8.169], [8.995, 6.63, 4.219], [2.307, 3.743, 4.706], [1.4, 6.633, 5.293], [7.913, 9.776, 0.744], [7.367, 3.991, 4.133], [4.028, 1.228, 2.139], [1.734, 7.748, 8.226], [4.708, 5.313, 3.896], [7.47, 2.579, 6.668], [7.37, 8.745, 8.412], [9.897, 7.63, 1.394], [2.311, 5.024, 9.767], [9.422, 0.785, 5.101], [6.996, 2.019, 2.039], [2.97, 10.183, 7.543], [4.846, 9.082, 1.321]]}}, "structure_relaxed_by_dft": {"cubic_cell_side_angstrom": 10.481, "positions_angstrom": {"O": [[9.134, 9.119, 1.521], [6.567, 1.162, 6.923], [9.324, 6.796, 2.693], [4.256, 8.639, 2.787], [8.185, 10.24, 4.685], [6.267, 1.284, 9.484], [2.289, 7.299, 4.126], [7.85, 7.602, 4.768], [9.888, 1.733, 9.249], [1.892, 7.131, 6.715], [3.967, 5.03, 9.737], [0.865, 2.6, 0.827], [7.63, 3.346, 8.01], [5.565, 1.546, 2.595], [8.834, 1.985, 5.987], [1.556, 4.999, 5.341], [4.197, 0.084, 0.985], [1.687, 0.46, 8.093], [3.009, 0.853, 3.24], [9.33, 6.908, 0.126], [10.407, 1.111, 3.89], [3.519, 2.746, 1.43], [8.2, 9.585, 9.616], [2.088, 2.414, 5.552], [4.862, 6.553, 4.881], [5.879, 9.149, 5.479], [6.742, 3.455, 5.52], [6.456, 9.132, 1.141], [1.946, 6.519, 9.25], [7.85, 2.719, 3.208], [3.08, 8.701, 8.302], [8.116, 9.025, 7.023], [5.907, 9.415, 8.402], [3.883, 4.081, 4.526], [1.675, 3.615, 3.185], [1.359, 3.895, 9.127], [1.003, 7.792, 1.506], [8.515, 5.057, 4.406], [2.038, 4.918, 0.925], [10.463, 10.444, 6.093], [6.727, 3.167, 0.873], [2.947, 9.829, 5.917], [0.368, 8.52, 8.464], [10.301, 6.906, 5.133], [7.869, 0.904, 1.193], [7.077, 7.183, 8.719], [4.165, 0.708, 7.88], [4.221, 7.9, 0.418], [6.121, 4.66, 3.297], [4.092, 5.649, 2.408], [6.3, 5.751, 0.158], [9.313, 3.999, 10.139]], "Sc": [[5.101, 6.833, 9.5], [7.88, 2.369, 9.706], [10.362, 10.403, 8.081], [4.189, 8.442, 4.845], [5.133, 4.455, 1.056], [8.17, 5.691, 9.827], [2.739, 7.228, 2.143], [1.69, 0.703, 4.766]], "Si": [[7.465, 9.017, 5.464], [0.151, 3.042, 9.894], [1.981, 3.422, 1.65], [5.713, 0.573, 8.181], [8.994, 6.603, 4.248], [2.304, 3.726, 4.707], [1.39, 6.593, 5.29], [7.898, 9.788, 0.767], [7.366, 3.974, 4.132], [4.018, 1.262, 2.111], [1.727, 7.752, 8.201], [4.711, 5.321, 3.907], [7.443, 2.51, 6.639], [7.379, 8.749, 8.431], [9.891, 7.66, 1.443], [2.314, 5.055, 9.776], [9.432, 0.737, 5.087], [6.992, 2.036, 2.02], [2.964, 10.182, 7.524], [4.832, 9.11, 1.336]]}}, "run_times": ["a learned potential's quench at 7 K/ps in LAMMPS, 4 melts to a run, 4 runs (398 to 403 atoms): 3,692 to 4,913 s each on 4 vCPUs (AMD EPYC).", "a learned potential's quench of 6 small cells in LAMMPS (80 atoms): 195 s on 4 vCPUs (AMD EPYC).", "r²SCAN relaxation, 6 runs (80 atoms): 32 to 164 s each on 16 vCPUs (AMD EPYC, Intel Xeon).", "r²SCAN single point, 6 runs (80 atoms): 6 to 20 s each on 16 vCPUs (Intel Xeon).", "HSE06 single point, 6 runs (80 atoms): 16 to 44 s each on 16 vCPUs (AMD EPYC, Intel Xeon)."]}